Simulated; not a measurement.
{"material": "Pmc2₁ AlGaN₂(010) [wurtzite (10-10)] on R-3c IrF₃(10-11)", "family": "junctions of semiconductors and insulators", "design": {"substrate": "IrF3", "film": "AlGaN2", "fit": 1}, "method": "One abrupt interface between two stoichiometric slabs in vacuum, at 0 K, with the film strained to the substrate. Indices are on the axes of each space group's standard setting. Each crystal was relaxed beforehand in r²SCAN+rVV10 in VASP. The learned potential PET-MAD ranked its faces and endings, and with D3 chose the arrangement, and but for magnetic metals and some other magnets set the film's thinning and inner displacements and each slab's far face, which DFT holds as they are. r²SCAN+rVV10 in our DFT code (PAW, 480 eV, dipole correction) relaxed up to 6 Å on each side of the interface, and the same atoms of each slab alone, for up to three pairs of endings. The values are those of the pair with the highest work of separation less the cost of its two cuts, which is the potential's less what the bare slabs gain in DFT. Band edges are those of the unstrained bulk crystals in HSE06, plus any spin–orbit shift from r²SCAN in VASP, lined up by the atoms' potentials in each slab's middle, and followed to the interface along any field there.", "check_against_measurements": {"summary": "The valence offsets were compared with published measurements on 103 pairs, whatever face was measured, and the conduction offsets on 40, many of them derived from measured gaps. They were 0.91 and 0.93 eV off (root mean square). Half of the valence offsets were within 0.38 eV, but 19 missed by over 1 eV, and the worst by 3.9 eV. Sorted afterwards, those with a face that is said to be made neutral by a partly filled plane, or with a warning of a field, did no better than predicting no change, and those with a gap of over 6 eV were about 1.2 eV off. The work and the dipole are unchecked. About a fifth of the library was added after this comparison: most of its magnets, ordered alloys and semimetals, every crystal of over 24 atoms, and those with Pr, Nd or a noble gas.", "properties": {"valence offset": {"bar": "missed, with a mean error in a change of 0.92 eV, against a bar of 0.35 and 1.76 for predicting no change", "least_change_taken_as_resolved": "0.95 eV"}, "conduction offset": {"bar": "missed, with a mean error in a change of 0.70 eV, against a bar of 0.35 and 1.42 for predicting no change", "least_change_taken_as_resolved": "0.95 eV"}}}, "known_limit": "Our DFT code often warns that a k-mesh, which is shifted off Γ, lacks the crystal's symmetry. For 107 bulk crystals with that warning, the HSE06 gaps were within 0.1 eV of VASP's. Its effect on the slabs is untested.", "warnings": ["Under this face, AlGaN₂'s ordered cell has planes with unlike shares of Ga and Al, where a random alloy's are alike. So its bare levels and the values belong to this ordering and ending, and needn't be the alloy's.", "AlGaN₂ is a small ordered cell, which stands for a crystal whose mixed atoms are usually disordered. Its gap and band edges may differ from a random one's by a few tenths of an eV.", "Nothing tests how far the two crystals would react in time, or whether this interface could be grown. Other faces, endings or oxygen contents can give very different values."], "caution": "Some of these results are doubtful; see the notes after them.", "substrate": {"formula": "IrF3", "space_group": "R-3c", "lattice_lengths_A": [4.888, 4.888, 13.604], "face": "(10-11)", "cells_in_the_ending": 2, "outer_planes_before_relaxing": "IrF₂, F₂ at 1.0 Å, Ir₂F₂ at 1.9 Å, F₂ at 2.3 Å", "on_the_relaxed_bare_face": "each element's outermost atom lies at a depth of 0.0 Å for F and 1.2 Å for Ir", "hse06_gap_eV": 3.23, "r2scan_rvv10_gap_without_spin_orbit_coupling_eV": 1.74, "spin_orbit_coupling_included": true, "bare_ionisation_energy_eV": 8.13, "bare_electron_affinity_eV": 4.9}, "film": {"formula": "AlGaN2", "space_group": "Pmc2_1", "lattice_lengths_A": [3.141, 5.435, 5.088], "face": "(010)", "cells_in_the_ending": 1, "outer_planes_before_relaxing": "GaN, AlN at 0.9 Å, AlN at 2.7 Å", "on_the_relaxed_bare_face": "each element's outermost atom lies at a depth of 0.0 Å for N, 0.2 Å for Ga and 0.8 Å for Al", "note": "The lattice lengths are the unstrained crystal's, and the bare levels the strained film's.", "hse06_gap_eV": 4.39, "r2scan_rvv10_gap_without_spin_orbit_coupling_eV": 3.55, "spin_orbit_coupling_included": true, "bare_ionisation_energy_eV": 6.75, "bare_electron_affinity_eV": 2.36}, "fit": "3 cells of AlGaN₂(010) on 2 of IrF₃(10-11), with [001] along [1-210], in 46.4 Å² and 168 atoms; the film is strained by +0.8% and −3.9% in the plane and +1.0% along its normal", "values": {"valence_offset_eV": -0.25, "conduction_offset_eV": 0.91, "work_of_separation_J_per_m2": 1.34, "shortest_distance_across_A": 1.93, "interface_dipole_eV": -1.63, "alignment": "straddling (type I), with the lower conduction edge in IrF₃ and the higher valence edge in IrF₃"}, "standard_errors": {}, "definitions": {"valence_offset_eV": "The film's valence edge less the substrate's.", "conduction_offset_eV": "The film's conduction edge less the substrate's.", "work_of_separation_J_per_m2": "The energy to part the interface into two relaxed slabs, with the film still strained.", "shortest_distance_across_A": "The shortest distance between an atom of the substrate and one of the film.", "interface_dipole_eV": "How far joining raises the film's levels against the substrate's, from where a common vacuum level puts them."}, "search": ["the learned potential PET-MAD, with D3's dispersion, relaxed 32 placings, and has a work of separation of 1.46 J/m² for this one", "IrF₃(10-11) is made neutral by a partly filled outer plane, and ends, before relaxing and in 2 cells of its face, in IrF₂, F₂ at 1.0 Å, Ir₂F₂ at 1.9 Å, F₂ at 2.3 Å", "AlGaN₂ ends, before relaxing and in one cell of its face, in GaN, AlN at 0.9 Å, AlN at 2.7 Å", "AlGaN₂'s indices are on its ordered cell's axes, and its (010) is the (10-10) face of its parent wurtzite"], "other_endings": [], "bonding": "shortest distance across 1.93 Å (Ga–F, the film's atom first); contacts within 1.17 times their covalent radii and 0.7 Å of both atoms' shortest: Ga–F 4.3 per nm² at 1.93–1.96 Å, N–Ir 4.3 per nm² at 1.96–2.39 Å, Ga–Ir 2.2 per nm² at 2.33 Å, Al–Ir 2.2 per nm² at 2.57 Å", "structure": {"cell_A": [[4.888, 0.0, 0.0], [0.0, 9.498, 0.0], [0.0, 0.0, 53.76]], "symbols": "Ir F F F F F F Ir Ir F F F F F F Ir Ir F F F F F F Ir Ir F F F F F F Ir Ir F F F F F F Ir Ir F F F F F F Ir Ir F F F F F F Ir Ir F F F F F F Ir Ir F F F F F F Ir Ga N Al N N Al N Ga Ga N Al N N Al N Ga Ga N Al N N Al N Ga Ga N Al N N Al N Ga Ga N Al N N Al N Ga Ga N Al N N Al N Ga Ga N Al N N Al N Ga Ga N Al N N Al N Ga Ga N Al N N Al N Ga Ga N Al N N Al N Ga Ga N Al N N Al N Ga Ga N Al N N Al N Ga", "substrate_atoms": 72, "positions_from_the_learned_potential_A": [[0.39, 2.33, 8.07], [1.5, 0.59, 7.83], [3.88, 5.1, 7.7], [1.58, 3.02, 6.83], [3.3, 7.98, 8.3], [4.07, 1.02, 9.03], [1.37, 5.31, 8.69], [4.78, 4.27, 9.09], [2.49, 9.3, 9.37], [3.02, 3.44, 9.63], [0.91, 8.11, 9.68], [1.55, 1.19, 10.52], [4.14, 5.95, 10.35], [0.72, 3.77, 10.89], [3.31, 8.57, 11.04], [2.38, 2.75, 11.4], [0.04, 7.45, 11.37], [4.06, 1.67, 11.73], [1.69, 6.35, 11.68], [3.28, 4.25, 12.37], [0.88, 8.96, 12.43], [1.65, 2.07, 13.12], [4.1, 6.82, 13.12], [2.44, 5.72, 13.42], [4.89, 0.98, 13.42], [0.79, 4.63, 13.71], [3.23, 9.38, 13.71], [4.02, 2.48, 14.43], [1.58, 7.23, 14.43], [3.23, 5.07, 15.14], [0.79, 0.33, 15.14], [4.89, 3.98, 15.44], [2.44, 8.73, 15.44], [1.65, 2.88, 15.73], [4.1, 7.63, 15.73], [0.87, 5.48, 16.45], [3.31, 0.73, 16.45], [4.1, 3.33, 17.16], [1.65, 8.08, 17.16], [4.89, 6.98, 17.46], [2.44, 2.23, 17.46], [3.23, 5.89, 17.75], [0.79, 1.14, 17.75], [1.58, 3.74, 18.47], [4.02, 8.48, 18.47], [0.79, 6.33, 19.18], [3.23, 1.58, 19.18], [2.44, 5.24, 19.48], [4.89, 0.49, 19.48], [4.1, 4.14, 19.77], [1.65, 8.89, 19.77], [3.31, 6.77, 20.45], [0.85, 1.95, 20.55], [1.63, 4.57, 21.19], [4.12, 9.33, 21.2], [2.47, 8.24, 21.52], [4.86, 3.48, 21.51], [0.8, 7.2, 21.83], [3.22, 2.35, 21.86], [4.04, 5.08, 22.37], [1.57, 0.16, 22.61], [3.28, 7.55, 23.22], [0.71, 2.83, 23.23], [0.06, 6.43, 23.53], [2.37, 1.71, 23.56], [1.59, 5.28, 23.92], [3.88, 0.64, 23.94], [0.9, 7.61, 24.95], [3.2, 3.29, 24.44], [4.3, 5.5, 25.09], [1.36, 1.07, 25.19], [2.31, 4.57, 25.71], [2.93, 3.94, 46.72], [1.14, 3.94, 46.93], [0.64, 5.52, 46.14], [3.68, 5.52, 46.02], [1.22, 5.52, 44.29], [3.07, 5.52, 44.2], [3.61, 3.94, 43.36], [0.66, 3.94, 43.34], [3.09, 3.94, 41.49], [1.16, 3.94, 41.46], [0.64, 5.53, 40.58], [3.66, 5.52, 40.54], [1.22, 5.52, 38.8], [3.08, 5.53, 38.76], [3.6, 3.94, 37.88], [0.64, 3.94, 37.85], [3.09, 3.94, 36.0], [1.16, 3.94, 35.97], [0.64, 5.53, 35.09], [3.66, 5.52, 35.05], [1.22, 5.52, 33.31], [3.08, 5.53, 33.27], [3.6, 3.94, 32.39], [0.64, 3.94, 32.36], [3.08, 3.94, 30.53], [1.16, 3.95, 30.48], [0.67, 5.51, 29.56], [3.69, 5.53, 29.63], [1.29, 5.52, 27.58], [3.16, 5.64, 27.87], [3.53, 3.94, 27.14], [0.47, 3.77, 26.86], [2.93, 7.11, 46.72], [1.14, 7.11, 46.93], [0.64, 8.69, 46.14], [3.68, 8.69, 46.02], [1.22, 8.69, 44.29], [3.07, 8.69, 44.2], [3.61, 7.11, 43.36], [0.66, 7.11, 43.34], [3.09, 7.11, 41.49], [1.16, 7.11, 41.46], [0.64, 8.69, 40.58], [3.66, 8.68, 40.54], [1.22, 8.68, 38.8], [3.08, 8.69, 38.76], [3.6, 7.11, 37.88], [0.64, 7.11, 37.85], [3.09, 7.11, 36.0], [1.16, 7.11, 35.97], [0.64, 8.69, 35.09], [3.66, 8.68, 35.05], [1.22, 8.68, 33.31], [3.08, 8.69, 33.27], [3.6, 7.11, 32.39], [0.64, 7.11, 32.36], [3.1, 7.14, 30.51], [1.17, 7.09, 30.45], [0.63, 8.69, 29.57], [3.65, 8.71, 29.6], [1.24, 8.7, 27.78], [3.1, 8.74, 27.73], [3.66, 7.16, 27.09], [0.59, 7.18, 26.83], [2.93, 0.77, 46.72], [1.14, 0.77, 46.93], [0.64, 2.36, 46.14], [3.68, 2.36, 46.02], [1.22, 2.36, 44.29], [3.07, 2.36, 44.2], [3.61, 0.77, 43.36], [0.66, 0.78, 43.34], [3.09, 0.77, 41.49], [1.16, 0.78, 41.46], [0.64, 2.36, 40.58], [3.66, 2.35, 40.54], [1.22, 2.35, 38.8], [3.08, 2.36, 38.76], [3.6, 0.78, 37.88], [0.64, 0.77, 37.85], [3.09, 0.77, 36.0], [1.16, 0.78, 35.97], [0.64, 2.36, 35.09], [3.66, 2.35, 35.05], [1.22, 2.35, 33.31], [3.08, 2.36, 33.27], [3.6, 0.78, 32.39], [0.64, 0.77, 32.36], [3.08, 0.76, 30.53], [1.15, 0.76, 30.5], [0.6, 2.34, 29.65], [3.63, 2.36, 29.63], [1.16, 2.33, 27.89], [3.01, 2.3, 27.84], [3.62, 0.82, 27.0], [0.57, 0.78, 26.93]], "relaxed_positions_A": [[0.39, 2.33, 8.07], [1.5, 0.59, 7.83], [3.88, 5.1, 7.7], [1.58, 3.02, 6.83], [3.3, 7.98, 8.3], [4.07, 1.02, 9.03], [1.37, 5.31, 8.69], [4.78, 4.27, 9.09], [2.49, 9.3, 9.37], [3.02, 3.44, 9.63], [0.91, 8.11, 9.68], [1.55, 1.19, 10.52], [4.14, 5.95, 10.35], [0.72, 3.77, 10.89], [3.31, 8.57, 11.04], [2.38, 2.75, 11.4], [0.04, 7.45, 11.37], [4.06, 1.67, 11.73], [1.69, 6.35, 11.68], [3.28, 4.25, 12.37], [0.88, 8.96, 12.43], [1.65, 2.07, 13.12], [4.1, 6.82, 13.12], [2.44, 5.72, 13.42], [4.89, 0.98, 13.42], [0.79, 4.63, 13.71], [3.23, 9.38, 13.71], [4.02, 2.48, 14.43], [1.58, 7.23, 14.43], [3.23, 5.07, 15.14], [0.79, 0.33, 15.14], [4.89, 3.98, 15.44], [2.44, 8.73, 15.44], [1.65, 2.88, 15.73], [4.1, 7.63, 15.73], [0.87, 5.48, 16.45], [3.31, 0.73, 16.45], [4.1, 3.33, 17.16], [1.65, 8.08, 17.16], [4.89, 6.98, 17.46], [2.44, 2.23, 17.46], [3.23, 5.89, 17.75], [0.79, 1.14, 17.75], [1.58, 3.74, 18.47], [4.02, 8.48, 18.47], [0.79, 6.33, 19.18], [3.23, 1.58, 19.18], [2.44, 5.24, 19.48], [4.89, 0.49, 19.48], [4.1, 4.14, 19.77], [1.65, 8.89, 19.77], [3.31, 6.78, 20.43], [0.85, 1.95, 20.55], [1.63, 4.58, 21.19], [4.12, 9.34, 21.21], [2.47, 8.24, 21.51], [4.86, 3.49, 21.5], [0.79, 7.21, 21.79], [3.22, 2.36, 21.84], [4.05, 5.1, 22.35], [1.57, 0.15, 22.62], [3.29, 7.55, 23.21], [0.73, 2.84, 23.22], [0.08, 6.45, 23.51], [2.38, 1.71, 23.54], [1.62, 5.31, 23.87], [3.91, 0.66, 23.95], [0.91, 7.63, 24.94], [3.21, 3.31, 24.39], [4.35, 5.52, 25.08], [1.42, 1.07, 25.19], [2.31, 4.58, 25.67], [2.91, 3.93, 46.73], [1.12, 3.93, 46.94], [0.63, 5.51, 46.15], [3.66, 5.51, 46.03], [1.2, 5.51, 44.3], [3.06, 5.51, 44.21], [3.59, 3.93, 43.37], [0.64, 3.93, 43.35], [3.07, 3.93, 41.5], [1.14, 3.93, 41.47], [0.62, 5.52, 40.59], [3.64, 5.51, 40.55], [1.2, 5.51, 38.81], [3.06, 5.52, 38.77], [3.58, 3.93, 37.89], [0.63, 3.93, 37.86], [3.07, 3.93, 36.01], [1.14, 3.93, 35.98], [0.62, 5.52, 35.1], [3.64, 5.51, 35.06], [1.2, 5.51, 33.32], [3.06, 5.52, 33.28], [3.58, 3.93, 32.4], [0.63, 3.93, 32.37], [3.07, 3.93, 30.54], [1.14, 3.94, 30.48], [0.65, 5.5, 29.58], [3.68, 5.52, 29.65], [1.26, 5.51, 27.61], [3.13, 5.61, 27.89], [3.5, 3.94, 27.1], [0.48, 3.77, 26.86], [2.91, 7.1, 46.73], [1.12, 7.1, 46.94], [0.63, 8.68, 46.15], [3.66, 8.68, 46.03], [1.2, 8.68, 44.3], [3.06, 8.68, 44.21], [3.59, 7.09, 43.37], [0.64, 7.1, 43.35], [3.07, 7.1, 41.5], [1.14, 7.1, 41.47], [0.62, 8.68, 40.59], [3.64, 8.67, 40.55], [1.2, 8.67, 38.81], [3.06, 8.68, 38.77], [3.58, 7.1, 37.89], [0.63, 7.1, 37.86], [3.07, 7.1, 36.01], [1.14, 7.1, 35.98], [0.62, 8.68, 35.1], [3.64, 8.67, 35.06], [1.2, 8.67, 33.32], [3.06, 8.68, 33.28], [3.58, 7.1, 32.4], [0.63, 7.1, 32.37], [3.08, 7.13, 30.53], [1.15, 7.09, 30.45], [0.62, 8.68, 29.57], [3.64, 8.7, 29.59], [1.21, 8.69, 27.77], [3.07, 8.73, 27.75], [3.64, 7.14, 27.1], [0.57, 7.16, 26.81], [2.91, 0.76, 46.73], [1.12, 0.76, 46.94], [0.63, 2.35, 46.15], [3.66, 2.35, 46.03], [1.2, 2.35, 44.3], [3.06, 2.35, 44.21], [3.59, 0.76, 43.37], [0.64, 0.76, 43.35], [3.07, 0.76, 41.5], [1.14, 0.77, 41.47], [0.62, 2.35, 40.59], [3.64, 2.34, 40.55], [1.2, 2.34, 38.81], [3.06, 2.35, 38.77], [3.58, 0.77, 37.89], [0.63, 0.76, 37.86], [3.07, 0.76, 36.01], [1.14, 0.77, 35.98], [0.62, 2.35, 35.1], [3.64, 2.34, 35.06], [1.2, 2.34, 33.32], [3.06, 2.35, 33.28], [3.58, 0.77, 32.4], [0.63, 0.76, 32.37], [3.06, 0.76, 30.54], [1.13, 0.75, 30.5], [0.59, 2.33, 29.65], [3.62, 2.35, 29.63], [1.15, 2.31, 27.88], [3.01, 2.29, 27.84], [3.62, 0.8, 27.02], [0.57, 0.77, 26.9]], "largest_force_eV_per_A": 0.02}, "notes_on_the_results": {"warnings": ["Alone, the slab of IrF₃ has states deep in its gap, as a face that isn't fully reconstructed does. Its bare levels, the dipole and the work may therefore be far from a real surface's, and so may the line-up where the crystals hardly bond.", "The joined cell has next to no gap in r²SCAN, so the offsets depend on how the states there are filled.", "Alone, the slab of IrF₃ has rearranged, moving an atom of F by 1.9 Å. Its bare levels are that slab's, and the work is measured against it."]}, "run_times": ["structure search with the learned potential PET-MAD and D3 (168 atoms): 341 s on 16 vCPUs (AMD EPYC).", "r²SCAN+rVV10 potentials and edges of a bulk crystal in our DFT code, 2 runs (8 atoms): 5 s each on 16 vCPUs (AMD EPYC).", "HSE06 band edges of a bulk crystal in our DFT code, 2 runs (8 atoms): 7 to 9 s each on 16 vCPUs (AMD EPYC).", "r²SCAN+rVV10 relaxation of a slab in our DFT code, 3 runs (72 to 168 atoms): 69 to 567 s each on 16 vCPUs (Intel Xeon).", "r²SCAN+rVV10 single point of a slab in our DFT code, 3 runs (72 to 168 atoms): 34 to 248 s each on 16 vCPUs (Intel Xeon)."]}